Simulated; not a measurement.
{"material": "P6₃/mmc Hf(0001) on Cmc2₁ Cs₂Se₃(010)", "family": "metals on semiconductors and insulators", "design": {"substrate": "Cs2Se3", "film": "Hf", "fit": 1}, "method": "Our DFT code. r²SCAN+rVV10 with PAW at 480 eV and a dipole correction, on two stoichiometric slabs that meet at one interface, in vacuum. A metal's slab is about 12 Å thick, and another's about 18 to 22 Å, or less in the densest crystals. The learned potential PET-MAD, with D3, thins the strained film, relaxes each slab's far face, and searches the placings of a few stored endings. It moves a magnetic metal, and some other magnets, only as a whole, and those thin as a usual metal does. For up to three pairs of endings, DFT then relaxes up to 6 Å on each side of the interface, with the rest of the film rigid, and the same atoms of each slab alone. The values are those of the pair with the highest work of separation less the cost of its two cuts, which is the potential's less what the bare slabs gain in DFT. Band edges are the unstrained bulk crystals' in HSE06, plus spin–orbit shifts from r²SCAN in VASP where an element is as heavy as Cu (in a magnet, only with Se, Br, Te or I). They are lined up by the atoms' potentials in each slab's middle, and followed to the interface along any field there. Where a metal's carriers enter r²SCAN's own bands, they are read just behind the relaxed atoms. The crystals were relaxed once beforehand in VASP's r²SCAN+rVV10, and PET-MAD ranked their faces.", "check_against_measurements": {"summary": "The barriers were compared with published measurements on 249 pairs, whatever face was measured and with a pair's two barriers related by its measured gap, and were 0.45 eV off for electrons and 0.53 for holes (root mean square), with the largest misses on wide gaps. Their differences between two substrates under one metal beat predicting none, though for electrons only narrowly without the gaps of over 5 eV, but those between two metals on one substrate didn't: they were 0.44 eV off against 0.38, though 70% of those measured at 0.2 eV or more had the right sign. The works were compared with those of 62 pairs, mostly from liquid drops on ceramics or glass and then raised by 28% (the median by which the solid metals' calculated surface energies exceed their liquids' measured surface tensions), and were 0.76 J/m² too high on average, most of all on nitrides, SiC and diamond, and their differences were worse than predicting none (1.04 against 0.54 J/m²). The dipole is unchecked. Where two metals' barriers were calculated to differ by 0.65 eV or more, the measured difference was typically a third of that, so a ranking of metals is the calculation's, and may not hold in real contacts. The 25 electron barriers that were calculated at 0.6 eV or less, with 1.5 eV or more for holes, were 0.5 eV too low on average. About a fifth of the library was added after this comparison: most of its magnets, ordered alloys and semimetals, every crystal of over 24 atoms, and those with Pr, Nd or a noble gas. Eleven electron barriers with those metals, seven of them Cr's, were then 0.77 eV off, or 0.43 without Cr on BN, which was 2.2 eV too low. Three more were stopped unfinished.", "properties": {"electron barrier": {"bar": "missed, with an error in a change of substrate of 0.63 eV, against a bar of 0.40 and 1.31 for predicting no change", "least_change_taken_as_resolved": "0.65 eV"}, "hole barrier": {"bar": "missed, with an error in a change of substrate of 0.80 eV, against a bar of 0.40 and 1.71 for predicting no change", "least_change_taken_as_resolved": "0.8 eV"}}, "failed": {"a barrier's change between two metals on one substrate": "an error of 0.44 eV, against a bar of 0.40 and 0.38 for predicting no change", "work of separation": "an error in a change of 1.04 J/m², against a bar of 0.45 and 0.54 for predicting no change"}}, "known_limit": "Against measurements of liquid metals on crystals with a gap, this method's works of separation did worse than predicting no change. They are those of ideal, clean faces, and can be many times the measured ones, above all on diamond, SiC and nitrides.", "no_result": "In the learned potential PET-MAD the two crystals' atoms mix at once, so the search found no abrupt interface.", "run_times": ["r²SCAN+rVV10 potentials and edges of a bulk crystal in our DFT code (10 atoms): 11 s on 16 vCPUs (Intel Xeon).", "HSE06 band edges of a bulk crystal in our DFT code (10 atoms): 37 s on 16 vCPUs (Intel Xeon)."]}